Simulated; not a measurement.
{"material": "I4/mcm Mo₅Si₃(101) on R-3m Sr₃P₂O₈(0001)", "family": "metals on semiconductors and insulators", "design": {"substrate": "Sr3P2O8", "film": "Mo5Si3", "fit": 1}, "method": "One abrupt interface between two stoichiometric slabs in vacuum, at 0 K, with the film strained to the substrate. Indices are on the axes of each space group's standard setting. Each crystal was relaxed beforehand in r²SCAN+rVV10 in VASP. The learned potential PET-MAD ranked its faces and endings, and with D3 chose the arrangement, and but for magnetic metals and some other magnets set the film's thinning and inner displacements and each slab's far face, which DFT holds as they are. r²SCAN+rVV10 in our DFT code (PAW, 480 eV, dipole correction) relaxed up to 6 Å on each side of the interface, and the same atoms of each slab alone, for up to three pairs of endings. The values are those of the pair with the highest work of separation less the cost of its two cuts, which is the potential's less what the bare slabs gain in DFT. Band edges are those of the unstrained bulk crystals in HSE06, plus any spin–orbit shift from r²SCAN in VASP, lined up by the atoms' potentials in each slab's middle, and followed to the interface along any field there.", "check_against_measurements": {"summary": "The barriers were compared with published measurements on 249 pairs, whatever face was measured and with a pair's two barriers related by its measured gap, and were 0.45 eV off for electrons and 0.53 for holes (root mean square), with the largest misses on wide gaps. Their differences between two substrates under one metal beat predicting none, though for electrons only narrowly without the gaps of over 5 eV, but those between two metals on one substrate didn't: they were 0.44 eV off against 0.38, though 70% of those measured at 0.2 eV or more had the right sign. The works were compared with those of 62 pairs, mostly from liquid drops on ceramics or glass and then raised by 28% (the median by which the solid metals' calculated surface energies exceed their liquids' measured surface tensions), and were 0.76 J/m² too high on average, most of all on nitrides, SiC and diamond, and their differences were worse than predicting none (1.04 against 0.54 J/m²). The dipole is unchecked. Where two metals' barriers were calculated to differ by 0.65 eV or more, the measured difference was typically a third of that, so a ranking of metals is the calculation's, and may not hold in real contacts. The 25 electron barriers that were calculated at 0.6 eV or less, with 1.5 eV or more for holes, were 0.5 eV too low on average. About a fifth of the library was added after this comparison: most of its magnets, ordered alloys and semimetals, every crystal of over 24 atoms, and those with Pr, Nd or a noble gas. Eleven electron barriers with those metals, seven of them Cr's, were then 0.77 eV off, or 0.43 without Cr on BN, which was 2.2 eV too low. Three more were stopped unfinished.", "properties": {"electron barrier": {"bar": "missed, with an error in a change of substrate of 0.63 eV, against a bar of 0.40 and 1.31 for predicting no change", "least_change_taken_as_resolved": "0.65 eV"}, "hole barrier": {"bar": "missed, with an error in a change of substrate of 0.80 eV, against a bar of 0.40 and 1.71 for predicting no change", "least_change_taken_as_resolved": "0.8 eV"}}, "failed": {"a barrier's change between two metals on one substrate": "an error of 0.44 eV, against a bar of 0.40 and 0.38 for predicting no change", "work of separation": "an error in a change of 1.04 J/m², against a bar of 0.45 and 0.54 for predicting no change"}}, "known_limit": "Against measurements of liquid metals on crystals with a gap, this method's works of separation did worse than predicting no change. They are those of ideal, clean faces, and can be many times the measured ones, above all on diamond, SiC and nitrides. Our DFT code often warns that a k-mesh, which is shifted off Γ, lacks the crystal's symmetry. For 107 bulk crystals with that warning, the HSE06 gaps were within 0.1 eV of VASP's. Its effect on the slabs is untested.", "warnings": ["Nothing tests how far the two crystals would react in time, or whether this interface could be grown. Other faces, endings or oxygen contents can give very different values."], "substrate": {"formula": "Sr3P2O8", "space_group": "R-3m", "lattice_lengths_A": [5.363, 5.363, 19.742], "face": "(0001)", "cells_in_the_ending": 1, "outer_planes_before_relaxing": "Sr, O₃ at 0.5 Å, P at 1.1 Å, SrO₂ at 2.5 Å", "on_the_relaxed_bare_face": "each element's outermost atom lies at a depth of 0.0 Å for Sr, 0.3 Å for O and 0.9 Å for P", "hse06_gap_eV": 7.53, "r2scan_rvv10_gap_without_spin_orbit_coupling_eV": 6.48, "spin_orbit_coupling_included": true, "bare_ionisation_energy_eV": 5.42, "bare_electron_affinity_eV": -2.11}, "film": {"formula": "Mo5Si3", "space_group": "I4/mcm", "lattice_lengths_A": [9.634, 9.634, 4.892], "face": "(101)", "cells_in_the_ending": 1, "outer_planes_before_relaxing": "Mo, Mo at 0.7 Å, MoSi at 1.2 Å, Mo₂Si at 1.5 Å", "on_the_relaxed_bare_face": "each element's outermost atom lies at a depth of 0.0 Å for Mo and 0.6 Å for Si", "note": "The lattice lengths are the unstrained crystal's, and the bare levels the strained film's.", "bare_work_function_eV": 4.26}, "fit": "2 cells of Mo₅Si₃(101) on 4 of Sr₃P₂O₈(0001), with [010] along [10-10], in 99.6 Å² and 252 atoms; the film is strained by −0.7% and −3.6% in the plane and +1.8% along its normal", "values": {"electron_barrier_eV": 3.09, "hole_barrier_eV": 4.45, "work_of_separation_J_per_m2": 1.12, "shortest_distance_across_A": 2.22, "interface_dipole_eV": 3.28}, "standard_errors": {}, "definitions": {"electron_barrier_eV": "The substrate's conduction edge less the Fermi level.", "hole_barrier_eV": "The Fermi level less the substrate's valence edge.", "work_of_separation_J_per_m2": "The energy to part the interface into two relaxed slabs, with the film still strained.", "shortest_distance_across_A": "The shortest distance between an atom of the substrate and one of the film.", "interface_dipole_eV": "How far joining raises the film's levels against the substrate's, from where a common vacuum level puts them."}, "search": ["the learned potential PET-MAD, with D3's dispersion, relaxed 48 placings of 3 pairs of endings, and has a work of separation of 1.28 J/m² for this one", "Sr₃P₂O₈ ends, before relaxing and in one cell of its face, in Sr, O₃ at 0.5 Å, P at 1.1 Å, SrO₂ at 2.5 Å", "Mo₅Si₃ ends, before relaxing and in one cell of its face, in Mo, Mo at 0.7 Å, MoSi at 1.2 Å, Mo₂Si at 1.5 Å"], "other_endings": ["in the same DFT with Mo₅Si₃ ending in Mo, MoSi at 0.5 Å, Mo₂Si at 0.8 Å, Si at 1.1 Å, which ranks 0.05 J/m² behind: electron barrier 3.60 eV, hole barrier 3.93 eV, dipole +3.16 eV and work of separation 0.88 J/m², with a bare work function of 4.65 eV for Mo₅Si₃ and Mo–O nearest across (its joined cell's furthest atom, of O, moved 1.00 Å)", "in the same DFT with Mo₅Si₃ ending in MoSi, Mo₂Si at 0.4 Å, Si at 0.7 Å, Mo at 1.1 Å, which ranks 0.10 J/m² behind: electron barrier 3.29 eV, hole barrier 4.24 eV, dipole +3.36 eV and work of separation 1.00 J/m², with a bare work function of 4.54 eV for Mo₅Si₃ and Mo–O nearest across (its joined cell's furthest atom, of O, moved 0.67 Å)"], "bonding": "shortest distance across 2.22 Å (Mo–O, the film's atom first); contacts within 1.17 times their covalent radii and 0.7 Å of both atoms' shortest: Mo–O 6.0 per nm² at 2.22–2.53 Å, Mo–P 1.0 per nm² at 2.86 Å, Si–Sr 2.0 per nm² at 3.00–3.23 Å, Mo–Sr 4.0 per nm² at 3.07–3.77 Å", "structure": {"cell_A": [[0.0, 9.289, 0.0], [-10.727, 0.0, 0.0], [0.0, 0.0, 46.08]], "symbols": "Sr O O O P O Sr O P O O O Sr Sr O O O P O Sr O P O O O Sr Sr O O O P O Sr O P O O O Sr Sr O O O P O Sr O P O O O Sr Sr O O O P O Sr O P O O O Sr Sr O O O P O Sr O P O O O Sr Sr O O O P O Sr O P O O O Sr Sr O O O P O Sr O P O O O Sr Sr O O O P O Sr O P O O O Sr Sr O O O P O Sr O P O O O Sr Sr O O O P O Sr O P O O O Sr Sr O O O P O Sr O P O O O Sr Si Mo Mo Si Mo Si Mo Mo Si Mo Mo Si Mo Si Mo Mo Si Mo Mo Si Mo Si Mo Mo Si Mo Mo Si Mo Si Mo Mo Si Mo Mo Si Mo Si Mo Mo Si Mo Mo Si Mo Si Mo Mo Si Mo Mo Si Mo Si Mo Mo Si Mo Mo Si Mo Si Mo Mo Si Mo Mo Si Mo Si Mo Mo Si Mo Mo Si Mo Si Mo Mo Si Mo Mo Si Mo Si Mo Mo Si Mo Mo Si Mo Si Mo Mo", "substrate_atoms": 156, "positions_from_the_learned_potential_A": [[-5.36, 9.29, 6.91], [-1.43, 2.27, 7.28], [-3.93, 2.28, 7.28], [-2.69, 0.1, 7.27], [-2.68, 1.55, 7.82], [-5.36, 9.28, 9.22], [-5.36, 3.1, 9.22], [-2.68, 1.54, 9.36], [-5.36, 9.29, 10.75], [-3.95, 3.92, 11.26], [-6.78, 3.91, 11.26], [-5.36, 1.46, 11.26], [-2.68, 1.55, 11.78], [-5.36, 3.1, 13.34], [-4.11, 0.73, 13.88], [-1.26, 0.73, 13.88], [-2.68, 3.19, 13.88], [-2.68, 4.64, 14.4], [-5.36, 3.1, 15.77], [-2.68, 1.55, 15.85], [-2.68, 4.64, 15.93], [-5.36, 3.1, 17.3], [-6.62, 2.37, 17.83], [-4.11, 2.37, 17.83], [-5.36, 4.55, 17.83], [-8.04, 4.64, 18.36], [-2.68, 1.55, 19.92], [-4.12, 3.81, 20.56], [-6.65, 3.87, 20.46], [-5.43, 1.66, 20.36], [-5.42, 3.08, 20.96], [-3.01, 1.37, 22.38], [-5.41, 0.22, 22.47], [-5.56, 2.92, 22.48], [-2.83, 1.63, 23.88], [-4.05, 1.0, 24.64], [-1.54, 0.93, 24.35], [-2.78, 3.12, 24.21], [-5.52, 3.42, 24.77], [-8.04, 4.64, 6.91], [-4.11, 6.91, 7.28], [-6.61, 6.93, 7.28], [-5.37, 4.75, 7.27], [-5.36, 6.19, 7.82], [-8.05, 4.64, 9.22], [-8.04, 7.75, 9.22], [-5.37, 6.18, 9.36], [-8.05, 4.64, 10.75], [-6.63, 8.56, 11.26], [-9.47, 8.56, 11.26], [-8.04, 6.1, 11.26], [-5.36, 6.19, 11.78], [-8.04, 7.74, 13.34], [-6.79, 5.37, 13.88], [-3.94, 5.37, 13.88], [-5.36, 7.84, 13.88], [-5.36, 9.29, 14.4], [-8.04, 7.74, 15.77], [-5.36, 6.19, 15.85], [-5.36, 9.29, 15.93], [-8.04, 7.74, 17.3], [-9.3, 7.02, 17.83], [-6.79, 7.02, 17.83], [-8.04, 9.19, 17.83], [-10.73, 9.29, 18.36], [-5.36, 6.19, 19.92], [-6.78, 8.47, 20.53], [-9.3, 8.45, 20.57], [-8.04, 6.27, 20.38], [-8.03, 7.69, 21.0], [-4.9, 5.91, 22.57], [-8.1, 4.78, 22.48], [-7.97, 7.48, 22.52], [-5.25, 6.29, 24.01], [-6.59, 5.63, 24.37], [-4.16, 5.66, 24.98], [-5.29, 7.79, 24.25], [-7.9, 7.75, 24.91], [-10.73, 9.29, 6.91], [-6.79, 2.27, 7.28], [-9.29, 2.28, 7.28], [-8.06, 0.1, 7.27], [-8.05, 1.55, 7.82], [-0.0, 9.28, 9.22], [-10.72, 3.1, 9.22], [-8.05, 1.54, 9.36], [-0.0, 9.29, 10.75], [-9.31, 3.92, 11.26], [-1.42, 3.91, 11.26], [-10.72, 1.46, 11.26], [-8.04, 1.55, 11.78], [-10.73, 3.1, 13.34], [-9.47, 0.73, 13.88], [-6.62, 0.73, 13.88], [-8.04, 3.19, 13.88], [-8.04, 4.64, 14.4], [-10.73, 3.1, 15.77], [-8.04, 1.55, 15.85], [-8.04, 4.64, 15.93], [-10.73, 3.1, 17.3], [-1.26, 2.37, 17.83], [-9.47, 2.37, 17.83], [-10.73, 4.55, 17.83], [-2.68, 4.64, 18.36], [-8.04, 1.55, 19.92], [-9.45, 3.79, 20.52], [-1.26, 3.82, 20.5], [-10.72, 1.64, 20.38], [-0.0, 3.06, 20.97], [-8.2, 1.07, 22.77], [-10.72, 0.17, 22.44], [-0.03, 2.91, 22.5], [-8.03, 1.56, 24.22], [-9.19, 0.92, 25.09], [-6.68, 1.0, 24.77], [-8.08, 3.07, 24.33], [-0.24, 3.05, 24.86], [-2.68, 4.64, 6.91], [-9.47, 6.91, 7.28], [-1.25, 6.93, 7.28], [-0.01, 4.75, 7.27], [-0.0, 6.19, 7.82], [-2.68, 4.64, 9.22], [-2.68, 7.75, 9.22], [-0.0, 6.18, 9.36], [-2.68, 4.64, 10.75], [-1.26, 8.56, 11.26], [-4.1, 8.56, 11.26], [-2.68, 6.1, 11.26], [-10.73, 6.19, 11.78], [-2.68, 7.74, 13.34], [-1.42, 5.37, 13.88], [-9.3, 5.37, 13.88], [-10.73, 7.84, 13.88], [-0.0, 9.29, 14.4], [-2.68, 7.74, 15.77], [-10.73, 6.19, 15.85], [-0.0, 9.29, 15.93], [-2.68, 7.74, 17.3], [-3.94, 7.02, 17.83], [-1.42, 7.02, 17.83], [-2.68, 9.19, 17.83], [-5.36, 9.29, 18.36], [-10.73, 6.19, 19.92], [-1.42, 8.52, 20.48], [-3.95, 8.45, 20.57], [-2.64, 6.31, 20.4], [-2.65, 7.74, 21.0], [-10.64, 5.91, 22.4], [-2.61, 4.84, 22.44], [-2.53, 7.61, 22.52], [-10.67, 6.26, 23.89], [-1.17, 5.61, 24.59], [-9.47, 5.62, 24.65], [-10.66, 7.76, 24.17], [-2.52, 7.91, 24.91], [-6.99, 1.69, 39.17], [-2.18, 3.92, 38.9], [-5.18, 3.35, 38.92], [-10.5, 3.26, 39.04], [-8.0, 3.91, 38.61], [-8.56, 6.33, 38.68], [-9.27, 1.23, 38.13], [-10.6, 5.37, 37.53], [-0.65, 0.21, 37.09], [-1.17, 2.59, 36.85], [-4.09, 3.24, 36.75], [-9.47, 3.29, 36.72], [-6.98, 2.58, 36.56], [-2.1, 4.85, 36.4], [-8.22, 5.36, 35.97], [-9.53, 1.2, 35.31], [-10.31, 6.36, 34.88], [-0.08, 3.99, 34.66], [-2.97, 3.28, 34.53], [-8.36, 3.29, 34.52], [-5.89, 3.98, 34.41], [-0.98, 1.72, 34.14], [-7.15, 1.2, 33.77], [-8.46, 5.37, 33.09], [-9.26, 0.2, 32.72], [-9.71, 2.59, 32.44], [-1.9, 3.3, 32.32], [-7.26, 3.29, 32.32], [-10.17, 7.24, 32.2], [-10.65, 4.85, 31.96], [-0.7, 0.73, 31.55], [-7.36, 1.21, 30.9], [-8.14, 6.37, 30.52], [-8.63, 3.99, 30.26], [-0.8, 3.33, 30.07], [-6.14, 3.28, 30.11], [-9.08, 8.62, 30.0], [-9.56, 1.73, 29.83], [-10.36, 5.82, 29.37], [-0.9, 0.73, 28.72], [-1.66, 4.74, 27.97], [-7.56, 2.5, 28.18], [-10.36, 3.25, 27.89], [-5.12, 3.24, 27.76], [-2.73, 2.56, 27.95], [-8.43, 4.77, 27.61], [-9.31, 0.89, 27.24], [-10.49, 5.8, 26.69], [-1.63, 6.33, 39.17], [-7.54, 8.56, 38.9], [-10.55, 8.0, 38.92], [-5.13, 7.9, 39.04], [-2.63, 8.56, 38.61], [-3.2, 1.68, 38.68], [-3.91, 5.87, 38.13], [-5.24, 0.72, 37.53], [-6.01, 4.86, 37.09], [-6.53, 7.24, 36.85], [-9.45, 7.88, 36.75], [-4.1, 7.93, 36.72], [-1.61, 7.23, 36.56], [-7.46, 0.2, 36.4], [-2.85, 0.72, 35.97], [-4.17, 5.84, 35.31], [-4.95, 1.71, 34.88], [-5.45, 8.63, 34.66], [-8.34, 7.93, 34.53], [-2.99, 7.94, 34.52], [-0.52, 8.62, 34.41], [-6.35, 6.37, 34.14], [-1.78, 5.85, 33.77], [-3.1, 0.73, 33.09], [-3.9, 4.85, 32.72], [-4.35, 7.24, 32.44], [-7.26, 7.94, 32.32], [-1.89, 7.93, 32.32], [-4.8, 2.59, 32.18], [-5.29, 0.2, 31.96], [-6.06, 5.37, 31.54], [-2.02, 5.85, 30.9], [-2.79, 1.72, 30.5], [-3.28, 8.63, 30.26], [-6.15, 7.96, 30.06], [-0.79, 7.93, 30.12], [-3.7, 3.97, 29.96], [-4.2, 6.37, 29.77], [-5.0, 1.15, 29.35], [-6.25, 5.35, 28.66], [-7.06, 0.09, 28.08], [-2.19, 7.12, 28.18], [-5.02, 7.9, 27.78], [-10.52, 8.0, 27.73], [-8.14, 7.19, 28.03], [-3.06, 0.14, 27.68], [-3.98, 5.5, 27.19], [-5.15, 0.96, 26.61]], "relaxed_positions_A": [[-5.36, 9.29, 6.91], [-1.43, 2.27, 7.28], [-3.93, 2.28, 7.28], [-2.69, 0.1, 7.27], [-2.68, 1.55, 7.82], [-5.36, 9.28, 9.22], [-5.36, 3.1, 9.22], [-2.68, 1.54, 9.36], [-5.36, 9.29, 10.75], [-3.95, 3.92, 11.26], [-6.78, 3.91, 11.26], [-5.36, 1.46, 11.26], [-2.68, 1.55, 11.78], [-5.36, 3.1, 13.34], [-4.11, 0.73, 13.88], [-1.26, 0.73, 13.88], [-2.68, 3.19, 13.88], [-2.68, 4.64, 14.4], [-5.36, 3.1, 15.77], [-2.68, 1.55, 15.85], [-2.68, 4.64, 15.93], [-5.36, 3.1, 17.3], [-6.62, 2.37, 17.83], [-4.11, 2.37, 17.83], [-5.36, 4.55, 17.83], [-8.04, 4.64, 18.36], [-2.68, 1.55, 19.92], [-4.12, 3.82, 20.51], [-6.65, 3.87, 20.43], [-5.42, 1.66, 20.34], [-5.41, 3.09, 20.94], [-3.0, 1.38, 22.34], [-5.39, 0.23, 22.46], [-5.52, 2.95, 22.46], [-2.82, 1.62, 23.85], [-4.05, 0.99, 24.58], [-1.53, 0.91, 24.31], [-2.75, 3.11, 24.18], [-5.55, 3.44, 24.79], [-8.04, 4.64, 6.91], [-4.11, 6.91, 7.28], [-6.61, 6.93, 7.28], [-5.37, 4.75, 7.27], [-5.36, 6.19, 7.82], [-8.05, 4.64, 9.22], [-8.04, 7.75, 9.22], [-5.37, 6.18, 9.36], [-8.05, 4.64, 10.75], [-6.63, 8.56, 11.26], [-9.47, 8.56, 11.26], [-8.04, 6.1, 11.26], [-5.36, 6.19, 11.78], [-8.04, 7.74, 13.34], [-6.79, 5.37, 13.88], [-3.94, 5.37, 13.88], [-5.36, 7.84, 13.88], [-5.36, 9.29, 14.4], [-8.04, 7.74, 15.77], [-5.36, 6.19, 15.85], [-5.36, 9.29, 15.93], [-8.04, 7.74, 17.3], [-9.3, 7.02, 17.83], [-6.79, 7.02, 17.83], [-8.04, 9.19, 17.83], [-10.73, 9.29, 18.36], [-5.36, 6.19, 19.92], [-6.78, 8.47, 20.49], [-9.3, 8.46, 20.5], [-8.03, 6.28, 20.34], [-8.03, 7.7, 20.96], [-4.94, 5.97, 22.44], [-8.11, 4.78, 22.47], [-8.0, 7.5, 22.48], [-5.25, 6.29, 23.92], [-6.59, 5.63, 24.28], [-4.14, 5.65, 24.83], [-5.31, 7.79, 24.19], [-7.89, 7.73, 24.89], [-10.73, 9.29, 6.91], [-6.79, 2.27, 7.28], [-9.29, 2.28, 7.28], [-8.06, 0.1, 7.27], [-8.05, 1.55, 7.82], [-0.0, 9.28, 9.22], [-10.72, 3.1, 9.22], [-8.05, 1.54, 9.36], [-0.0, 9.29, 10.75], [-9.31, 3.92, 11.26], [-1.42, 3.91, 11.26], [-10.72, 1.46, 11.26], [-8.04, 1.55, 11.78], [-10.73, 3.1, 13.34], [-9.47, 0.73, 13.88], [-6.62, 0.73, 13.88], [-8.04, 3.19, 13.88], [-8.04, 4.64, 14.4], [-10.73, 3.1, 15.77], [-8.04, 1.55, 15.85], [-8.04, 4.64, 15.93], [-10.73, 3.1, 17.3], [-1.26, 2.37, 17.83], [-9.47, 2.37, 17.83], [-10.73, 4.55, 17.83], [-2.68, 4.64, 18.36], [-8.04, 1.55, 19.92], [-9.46, 3.81, 20.46], [-1.27, 3.82, 20.47], [-10.73, 1.64, 20.34], [-0.0, 3.07, 20.93], [-8.17, 1.11, 22.67], [-10.69, 0.18, 22.44], [0.01, 2.92, 22.45], [-8.01, 1.56, 24.13], [-9.16, 0.89, 24.98], [-6.66, 1.01, 24.68], [-8.09, 3.07, 24.27], [-0.21, 3.04, 24.82], [-2.68, 4.64, 6.91], [-9.47, 6.91, 7.28], [-1.25, 6.93, 7.28], [-0.01, 4.75, 7.27], [-0.0, 6.19, 7.82], [-2.68, 4.64, 9.22], [-2.68, 7.75, 9.22], [-0.0, 6.18, 9.36], [-2.68, 4.64, 10.75], [-1.26, 8.56, 11.26], [-4.1, 8.56, 11.26], [-2.68, 6.1, 11.26], [-10.73, 6.19, 11.78], [-2.68, 7.74, 13.34], [-1.42, 5.37, 13.88], [-9.3, 5.37, 13.88], [-10.73, 7.84, 13.88], [0.0, 9.29, 14.4], [-2.68, 7.74, 15.77], [-10.73, 6.19, 15.85], [0.0, 9.29, 15.93], [-2.68, 7.74, 17.3], [-3.94, 7.02, 17.83], [-1.42, 7.02, 17.83], [-2.68, 9.19, 17.83], [-5.36, 9.29, 18.36], [-10.73, 6.19, 19.92], [-1.41, 8.52, 20.46], [-3.94, 8.46, 20.52], [-2.63, 6.31, 20.38], [-2.65, 7.74, 20.98], [-10.65, 5.91, 22.35], [-2.65, 4.86, 22.47], [-2.55, 7.61, 22.5], [-10.67, 6.26, 23.84], [-1.16, 5.6, 24.56], [-9.45, 5.62, 24.57], [-10.67, 7.75, 24.13], [-2.52, 7.9, 24.93], [-7.0, 1.68, 39.19], [-2.18, 3.91, 38.92], [-5.19, 3.34, 38.94], [-10.5, 3.25, 39.06], [-8.0, 3.9, 38.63], [-8.56, 6.32, 38.7], [-9.27, 1.22, 38.15], [-10.61, 5.36, 37.54], [-0.65, 0.2, 37.11], [-1.17, 2.58, 36.87], [-4.09, 3.23, 36.77], [-9.47, 3.28, 36.74], [-6.98, 2.57, 36.58], [-2.1, 4.84, 36.42], [-8.22, 5.35, 35.99], [-9.53, 1.19, 35.33], [-10.32, 6.35, 34.9], [-0.09, 3.98, 34.68], [-2.98, 3.27, 34.55], [-8.36, 3.28, 34.54], [-5.89, 3.97, 34.43], [-0.99, 1.71, 34.16], [-7.15, 1.19, 33.79], [-8.47, 5.36, 33.11], [-9.27, 0.19, 32.73], [-9.72, 2.58, 32.46], [-1.9, 3.29, 32.34], [-7.26, 3.28, 32.34], [-10.17, 7.22, 32.2], [-10.66, 4.84, 31.95], [-0.72, 0.73, 31.59], [-7.39, 1.2, 30.91], [-8.14, 6.39, 30.52], [-8.63, 4.02, 30.27], [-0.81, 3.34, 30.05], [-6.16, 3.27, 30.1], [-9.12, 8.65, 30.0], [-9.58, 1.75, 29.82], [-10.38, 5.81, 29.35], [-0.9, 0.72, 28.73], [-1.63, 4.71, 27.9], [-7.55, 2.43, 28.17], [-10.35, 3.18, 27.83], [-5.12, 3.2, 27.75], [-2.72, 2.54, 27.95], [-8.43, 4.71, 27.55], [-9.33, 0.89, 27.19], [-10.49, 5.81, 26.66], [-1.63, 6.32, 39.19], [-7.55, 8.55, 38.92], [-10.55, 7.99, 38.94], [-5.14, 7.89, 39.06], [-2.64, 8.55, 38.63], [-3.2, 1.67, 38.7], [-3.91, 5.86, 38.15], [-5.25, 0.71, 37.54], [-6.01, 4.85, 37.11], [-6.54, 7.23, 36.87], [-9.46, 7.87, 36.77], [-4.11, 7.92, 36.74], [-1.62, 7.21, 36.58], [-7.47, 0.19, 36.42], [-2.86, 0.71, 35.99], [-4.17, 5.83, 35.33], [-4.95, 1.7, 34.9], [-5.45, 8.62, 34.68], [-8.34, 7.92, 34.55], [-3.0, 7.93, 34.54], [-0.53, 8.61, 34.43], [-6.35, 6.36, 34.16], [-1.79, 5.84, 33.79], [-3.11, 0.72, 33.11], [-3.9, 4.84, 32.73], [-4.35, 7.23, 32.46], [-7.27, 7.93, 32.34], [-1.9, 7.92, 32.34], [-4.81, 2.57, 32.19], [-5.3, 0.18, 31.95], [-6.07, 5.36, 31.57], [-2.05, 5.84, 30.92], [-2.77, 1.75, 30.48], [-3.28, 8.65, 30.29], [-6.16, 7.94, 30.05], [-0.81, 7.92, 30.11], [-3.73, 4.0, 29.97], [-4.22, 6.39, 29.74], [-5.01, 1.14, 29.37], [-6.25, 5.32, 28.66], [-7.06, 0.06, 28.04], [-2.21, 7.07, 28.19], [-5.04, 7.88, 27.73], [-10.52, 7.99, 27.71], [-8.09, 7.12, 28.05], [-3.09, 0.11, 27.73], [-3.96, 5.48, 27.19], [-5.16, 0.91, 26.55]], "largest_force_eV_per_A": 0.059}, "run_times": ["structure search with the learned potential PET-MAD and D3 (252 atoms): 1,029 s on 16 vCPUs (AMD EPYC).", "r²SCAN+rVV10 potentials and edges of a bulk crystal in our DFT code (13 atoms): 6 s on 16 vCPUs (AMD EPYC).", "HSE06 band edges of a bulk crystal in our DFT code (13 atoms): 11 s on 16 vCPUs (AMD EPYC).", "r²SCAN+rVV10 relaxation of a slab in our DFT code, 2 runs (252 atoms): 3,186 to 3,265 s each on 16 vCPUs (Intel Xeon).", "r²SCAN+rVV10 single point of a slab in our DFT code, 3 runs (252 atoms): 347 to 509 s each on 60 vCPUs (AMD EPYC, Intel Xeon).", "r²SCAN+rVV10 relaxation of a slab in our DFT code, 5 runs (96 to 252 atoms): 103 to 1,915 s each on 16 vCPUs (Intel Xeon).", "r²SCAN+rVV10 single point of a slab in our DFT code, 4 runs (96 to 156 atoms): 211 to 246 s each on 16 vCPUs (Intel Xeon)."]}